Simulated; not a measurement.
{"reaction": "SiCl(CH3)3 + O → SiCl(CH2)(CH3)2 + OH", "what": "Abstraction in the gas: O takes H from C.", "about": "One reaction of two uncharged molecules in the gas. The first is a precursor for atomic layer or chemical vapour deposition, a fragment of one or the product of its earlier exchanges, and the other a co-reactant, etchant, by-product or radical that it may meet. Such reactions run where doses overlap, and are only analogues of those on a surface. The reaction was listed by rule, so the same pair may react faster in another way, and its molecules may never have been made. Each is taken as a monomer, though some, such as BH3 and many of Al's, dimerise. Formulas show which atoms are joined, and no multiple bonds.", "method": {"program": "PySCF 2.15.1, in Gaussian basis sets with density fitting. Elements beyond Kr have scalar-relativistic core potentials, and lighter ones no relativity.", "search": "The learned potential OrbMol-v2 searched each molecule's shapes, conformers and spins. It sought the path from random guesses with the bonds half made, and by drawing the free molecules together, and followed each saddle down on both sides. Isomers of one complex are taken to interconvert freely.", "structures": "The lowest few forms of each molecule and the lowest path's saddles were relaxed in ωB97X-D3(BJ), in def2-TZVP with def2-SVP on C and H. So were that path's intermediates, and the reactants' complex and the deepest one where the potential binds them by over 34 kJ/mol, in one whole spin. That functional also gave the harmonic vibrations (by finite differences), the dipoles, the Mayer bond orders and the Hirshfeld charges, whose free atoms are spherical, spin-restricted Hartree–Fock ones.", "energies": "Single points on those structures in def2-TZVPD, with no counterpoise correction. ωB97M-V is the main method, and each molecule has the spin that is lowest in it. Open shells are unrestricted, and so is a singlet saddle, pair's complex or molecule with a partly filled d shell, where ωB97X-D3(BJ) finds that lower. Those states were tested for stability only in that functional, from which the others start. The d⁰ molecules of Cr, Ru and Os were tested too, unless a doubt says otherwise, but are taken as open shells only where all four functionals prefer that by 8 kJ/mol or more, since exact exchange favours it. Other singlet molecules are restricted and untested. r²SCAN has no exact exchange, and usually puts barriers too low. Spin–orbit coupling is left out, but for the levels of free O, OH and halogen atoms, which are from separate first-order PBE0 runs in our DFT code.", "CCSD(T)": "On restricted Hartree–Fock orbitals with a frozen core, in def2-TZVPP, plus MP2's change on going to def2-QZVPP. It isn't extrapolated to a complete basis. Transition metals' outer s and p shells, and the d shells of Ga to Br and In to I, are correlated in these valence bases with no counterpoise correction, which overbinds their saddles and complexes (by up to 26 kJ/mol, or 39%, in a few tests in MP2).", "thermal_terms": "Ideal gases at 1 bar, of rigid rotors with unscaled harmonic vibrations, each in one conformer. The entropy of modes under about 100 cm⁻¹ is damped by Grimme's formula. All the methods share these terms.", "rates": "Transition-state theory from the free reactants over each saddle, with Eckart's tunnelling. That is in series with their meeting, as hard spheres 5 Å across, and with the products' parting, by detailed balance with such a meeting (or for a single product, with its falling apart at kT/h). They're forward rates, in the limit of high pressure, with any complex in a steady state. An error of 10 kJ/mol changes one eightfold at 300 °C. The shared entropies' error can be tenfold too, and isn't in the spread."}, "known_errors": ["Against measurements on small molecules, ωB97M-V missed three of our five marks. Its reaction enthalpies are off by 7 kJ/mol on average (8%) in 27 cases with no transition metal, which passed, and by 20 (24%) in 14 with one, which missed. Its 16 rates of abstraction are off threefold on average, which passed. Its 12 other rates are off twentyfold, and their changes between like cases by 106%, which missed. The worst are its only two of transition metals: Ti(NMe2)4 with NH3 is ten million times too slow, for no known reason, and Fe(CO)4 with H2, which changes spin, 20,000 times too fast. Its 20 activation energies are off by 7 kJ/mol (42%), which missed. In that order CCSD(T), which lacks that Ti case, is off by 6%, 16%, elevenfold, eightfold and 21%. Four more cases have no calculated rate. Nearly all the rates are of silanes and germanes, and none is of Mo, W, Ru, Rh or Ir, nor of an exchange between centres, a silylation, an addition to an oxo or a transfer of O.", "In 47 random cases with a rate, most of them small, a separate search from other random starts gave one over ten times higher in 1 (2%), by 300,000 times, and over ten times lower in 2.", "DFT refines only the potential's lowest saddle for a stage, unless that fails. "], "molecules": {"SiCl(CH3)3": {"spin": "singlet", "reacting_bonds": ["C–H 1.10 Å, order 0.93"], "charges_e": ["C -0.24"], "dipole_D": 2.32, "symmetry_number": 3}, "O": {"spin": "triplet", "dipole_D": 0.0, "symmetry_number": 1}, "SiCl(CH2)(CH3)2": {"spin": "doublet", "dipole_D": 2.28, "symmetry_number": 1}, "OH": {"spin": "doublet", "reacting_bonds": ["O–H 0.98 Å, order 0.99"], "charges_e": ["O -0.17"], "dipole_D": 1.75, "symmetry_number": 1}}, "reaction_enthalpy_at_298_K_kJ_mol": {"ωB97M-V": -3.4, "PW6B95-D3(BJ)": -2.4, "PBE0-D3(BJ)": -9.4, "r²SCAN-D4": -27.2, "CCSD(T)": -0.4, "range": "26.8 kJ/mol, 313% of their mean size", "signs": "too near zero to tell"}, "of_which_zero_point_kJ_mol": -13.7, "reaction_entropy_at_298_K_J_mol_K": 40.4, "ωB97M-V_reaction_free_energy_at_1_bar_kJ_mol": {"100 °C": -18.4, "200 °C": -22.5, "300 °C": -26.6, "400 °C": -30.7}, "paths": [{"whole_spin": "triplet", "tries": 176, "path": "The lowest found. A lower one may exist.", "stages": [{"saddle_between": "the reactants' complex and the products' complex, by descents on the potential, whose saddle is like this one", "imaginary_mode_cm-1": "1564i", "enthalpy_over_the_free_reactants_at_298_K_kJ_mol": {"ωB97M-V": 19.6, "PW6B95-D3(BJ)": 10.5, "PBE0-D3(BJ)": 1.8, "r²SCAN-D4": -19.7, "CCSD(T)": 32.1, "range": "51.8 kJ/mol, 309% of their mean size", "signs": "differ"}, "of_which_zero_point_kJ_mol": -15.8, "entropy_at_298_K_J_mol_K": -110.3, "parting": ["C–H 1.30 Å, order 0.55"], "forming": ["O–H 1.23 Å, order 0.49"], "charge_on_the_first_reactants_atoms_e": 0.13, "spin_on_them": 0.56, "structure_Å": "C 0.00 0.00 0.00; H -0.07 0.47 1.00; H -0.45 0.68 -0.74; H 1.06 -0.12 -0.25; Si -0.86 -1.64 0.01; C -0.11 -2.85 1.20; H -0.19 -2.46 2.23; H -0.63 -3.82 1.15; H 0.95 -3.01 0.97; C -2.68 -1.42 0.37; H -2.64 -0.90 1.56; H -3.28 -2.32 0.51; H -3.22 -0.66 -0.21; Cl -0.75 -2.45 -1.90; O -2.54 -0.42 2.68"}], "lowest_complexes_found": [{"what": "the reactants' complex", "enthalpy_over_the_free_reactants_at_298_K_kJ_mol": {"ωB97M-V": -6.6, "PW6B95-D3(BJ)": -8.6, "PBE0-D3(BJ)": -7.6, "r²SCAN-D4": -11.7, "range": "5.1 kJ/mol, 59% of their mean size", "signs": "agree"}, "entropy_at_298_K_J_mol_K": -93.3, "parting": ["C–H 1.10 Å, order 0.92"], "forming": ["O–H 2.91 Å, order 0.00"], "charge_on_the_first_reactants_atoms_e": 0.0, "spin_on_them": 0.05}]}], "rates": {"°C": [100, 200, 300, 400], "log10_rate_constant_cm3_per_molecule_and_s": {"ωB97M-V": [-14.3, -13.8, -13.5, -13.2], "PW6B95-D3(BJ)": [-13.1, -12.9, -12.7, -12.5], "PBE0-D3(BJ)": [-12.2, -12.1, -12.0, -11.9], "r²SCAN-D4": [-9.7, -10.0, -10.2, -10.4], "CCSD(T)": [-16.0, -15.2, -14.6, -14.2], "range": [6.3, 5.2, 4.4, 3.8]}, "ωB97M-V_log10_chance_per_collision": [-5.1, -4.7, -4.3, -4.1], "ωB97M-V_limited_at_300_°C_by": "a saddle", "ωB97M-V_tunnelling_factor_at_the_highest_saddle": [4.6, 2.7, 2.0, 1.7]}, "run_times": ["search over shapes, conformers and spins, with the learned potential OrbMol-v2, 3 runs (2 to 14 atoms): 9 to 29 s each on 4 vCPUs (AMD EPYC, Intel Xeon).", "ωB97X-D3(BJ) relaxations and vibrations, and single points in four functionals, in PySCF, 2 runs (13 to 14 atoms): 277 to 279 s each on 8 vCPUs (AMD EPYC, Intel Xeon).", "ωB97X-D3(BJ) relaxations and vibrations, and single points in four functionals, in PySCF, 2 runs (1 to 2 atoms): 5 to 7 s each on 4 vCPUs (AMD EPYC).", "search for a reaction's path, with the learned potential OrbMol-v2, 2 runs (15 atoms): 295 to 406 s each on 16 vCPUs (AMD EPYC, Intel Xeon).", "ωB97X-D3(BJ) saddle search and vibrations, and single points in four functionals, in PySCF (15 atoms): 673 s on 8 vCPUs (Intel Xeon).", "ωB97X-D3(BJ) relaxation of a complex, its vibrations, and single points in four functionals, in PySCF (15 atoms): 643 s on 8 vCPUs (Intel Xeon).", "CCSD(T) in a triple-zeta basis, and MP2 in that and a quadruple-zeta one, in PySCF (15 atoms): 6,162 s on 32 vCPUs (Intel Xeon).", "CCSD(T) in a triple-zeta basis, and MP2 in that and a quadruple-zeta one, in PySCF, 2 runs (13 to 14 atoms): 504 to 2,726 s each on 16 vCPUs (AMD EPYC).", "CCSD(T) in a triple-zeta basis, and MP2 in that and a quadruple-zeta one, in PySCF, 2 runs (1 to 2 atoms): 5 s each on 4 vCPUs (AMD EPYC)."]}